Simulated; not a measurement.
{"material": "P6₃/mmc Cr₂AlC(0001) on Pmc2₁ InGaN₂(010) [wurtzite (10-10)]", "family": "metals on semiconductors and insulators", "design": {"substrate": "InGaN2", "film": "Cr2AlC", "fit": 1}, "method": "One abrupt interface between two stoichiometric slabs in vacuum, at 0 K, with the film strained to the substrate. Indices are on the axes of each space group's standard setting. Each crystal was relaxed beforehand in r²SCAN+rVV10 in VASP. The learned potential PET-MAD ranked its faces and endings, and with D3 chose the arrangement, and but for magnetic metals and some other magnets set the film's thinning and inner displacements and each slab's far face, which DFT holds as they are. r²SCAN+rVV10 in our DFT code (PAW, 480 eV, dipole correction) relaxed up to 6 Å on each side of the interface, and the same atoms of each slab alone, for up to three pairs of endings. The values are those of the pair with the highest work of separation less the cost of its two cuts, which is the potential's less what the bare slabs gain in DFT. Band edges are those of the unstrained bulk crystals in HSE06, plus any spin–orbit shift from r²SCAN in VASP, lined up by the atoms' potentials in each slab's middle, and followed to the interface along any field there.", "check_against_measurements": {"summary": "The barriers were compared with published measurements on 249 pairs, whatever face was measured and with a pair's two barriers related by its measured gap, and were 0.45 eV off for electrons and 0.53 for holes (root mean square), with the largest misses on wide gaps. Their differences between two substrates under one metal beat predicting none, though for electrons only narrowly without the gaps of over 5 eV, but those between two metals on one substrate didn't: they were 0.44 eV off against 0.38, though 70% of those measured at 0.2 eV or more had the right sign. The works were compared with those of 62 pairs, mostly from liquid drops on ceramics or glass and then raised by 28% (the median by which the solid metals' calculated surface energies exceed their liquids' measured surface tensions), and were 0.76 J/m² too high on average, most of all on nitrides, SiC and diamond, and their differences were worse than predicting none (1.04 against 0.54 J/m²). The dipole is unchecked. Where two metals' barriers were calculated to differ by 0.65 eV or more, the measured difference was typically a third of that, so a ranking of metals is the calculation's, and may not hold in real contacts. The 25 electron barriers that were calculated at 0.6 eV or less, with 1.5 eV or more for holes, were 0.5 eV too low on average. About a fifth of the library was added after this comparison: most of its magnets, ordered alloys and semimetals, every crystal of over 24 atoms, and those with Pr, Nd or a noble gas. Eleven electron barriers with those metals, seven of them Cr's, were then 0.77 eV off, or 0.43 without Cr on BN, which was 2.2 eV too low. Three more were stopped unfinished.", "properties": {"electron barrier": {"bar": "missed, with an error in a change of substrate of 0.63 eV, against a bar of 0.40 and 1.31 for predicting no change", "least_change_taken_as_resolved": "0.65 eV"}, "hole barrier": {"bar": "missed, with an error in a change of substrate of 0.80 eV, against a bar of 0.40 and 1.71 for predicting no change", "least_change_taken_as_resolved": "0.8 eV"}}, "failed": {"a barrier's change between two metals on one substrate": "an error of 0.44 eV, against a bar of 0.40 and 0.38 for predicting no change", "work of separation": "an error in a change of 1.04 J/m², against a bar of 0.45 and 0.54 for predicting no change"}}, "known_limit": "Against measurements of liquid metals on crystals with a gap, this method's works of separation did worse than predicting no change. They are those of ideal, clean faces, and can be many times the measured ones, above all on diamond, SiC and nitrides.", "warnings": ["Under this face, InGaN₂'s ordered cell has planes with unlike shares of In and Ga, where a random alloy's are alike. So its bare levels and the values belong to this ordering and ending, and needn't be the alloy's.", "Cr₂AlC is taken to have no magnetic order, and so has no spin here, whether or not r²SCAN would give it a moment.", "InGaN₂ is a small ordered cell, which stands for a crystal whose mixed atoms are usually disordered. Its gap and band edges may differ from a random one's by a few tenths of an eV.", "Nothing tests how far the two crystals would react in time, or whether this interface could be grown. Other faces, endings or oxygen contents can give very different values."], "caution": "Some of these results are doubtful; see the notes after them.", "substrate": {"formula": "InGaN2", "space_group": "Pmc2_1", "lattice_lengths_A": [3.341, 5.848, 5.45], "face": "(010)", "cells_in_the_ending": 1, "outer_planes_before_relaxing": "InN, GaN at 1.0 Å, GaN at 2.8 Å", "on_the_relaxed_bare_face": "each element's outermost atom lies at a depth of 0.0 Å for N, 0.2 Å for In and 0.8 Å for Ga", "hse06_gap_eV": 1.59, "r2scan_rvv10_gap_without_spin_orbit_coupling_eV": 0.82, "spin_orbit_coupling_included": true, "bare_ionisation_energy_eV": 5.82, "bare_electron_affinity_eV": 4.23}, "film": {"formula": "Cr2AlC", "space_group": "P6_3/mmc", "lattice_lengths_A": [2.824, 2.824, 12.603], "face": "(0001)", "cells_in_the_ending": 1, "outer_planes_before_relaxing": "Cr, C at 1.1 Å, Cr at 2.1 Å", "on_the_relaxed_bare_face": "each element's outermost atom lies at a depth of 0.0 Å for Cr, 1.0 Å for C and 4.2 Å for Al", "note": "The lattice lengths are the unstrained crystal's, and the bare levels the strained film's.", "bare_work_function_eV": 4.74}, "fit": "8 cells of Cr₂AlC(0001) on 3 of InGaN₂(010), with [11-20] along [001], in 54.6 Å² and 160 atoms; the film is strained by +2.5% and −3.5% in the plane and +0.2% along its normal", "values": {"electron_barrier_eV": -0.17, "hole_barrier_eV": 1.76, "work_of_separation_J_per_m2": 3.14, "shortest_distance_across_A": 2.02, "interface_dipole_eV": 0.68}, "standard_errors": {"work_of_separation_J_per_m2": 0.02, "electron_barrier_eV": 0.21, "hole_barrier_eV": 0.21, "interface_dipole_eV": 0.38, "shortest_distance_across_A": 0.01}, "definitions": {"electron_barrier_eV": "The substrate's conduction edge less the Fermi level.", "hole_barrier_eV": "The Fermi level less the substrate's valence edge.", "work_of_separation_J_per_m2": "The energy to part the interface into two relaxed slabs, with the film still strained.", "shortest_distance_across_A": "The shortest distance between an atom of the substrate and one of the film.", "interface_dipole_eV": "How far joining raises the film's levels against the substrate's, from where a common vacuum level puts them.", "standard_errors": "Rough allowances for tied endings, a field in a slab, charge in r²SCAN's bands or a semimetal's gap on the k-mesh. They aren't statistical, and leave out the method's own error."}, "search": ["the learned potential PET-MAD, with D3's dispersion, relaxed 32 placings of 4 pairs of endings, and has a work of separation of 3.06 J/m² for this one", "InGaN₂ ends, before relaxing and in one cell of its face, in InN, GaN at 1.0 Å, GaN at 2.8 Å", "Cr₂AlC ends, before relaxing and in one cell of its face, in Cr, C at 1.1 Å, Cr at 2.1 Å", "InGaN₂'s indices are on its ordered cell's axes, and its (010) is the (10-10) face of its parent wurtzite"], "other_endings": ["in the same DFT with InGaN₂ ending in GaN, InN at 1.0 Å, which ranks 0.02 J/m² behind: electron barrier −0.26 eV, hole barrier 1.85 eV, dipole +0.04 eV and work of separation 3.18 J/m², with a bare ionisation energy of 6.56 eV for InGaN₂ and Cr–N nearest across (its joined cell's furthest atom, of N, moved 0.49 Å; less sure, for charge in r²SCAN's own bands and a negative barrier)", "in the same DFT with Cr₂AlC ending in Al, Cr at 2.1 Å, which ranks 0.78 J/m² behind: electron barrier −0.19 eV, hole barrier 1.79 eV, dipole +0.52 eV and work of separation 2.32 J/m², with a bare work function of 4.56 eV for Cr₂AlC and Al–N nearest across (its joined cell's furthest atom, of Al, moved 0.34 Å; less sure, for charge in r²SCAN's own bands and a negative barrier)", "another pair of endings ties with the first, in this ranking or in the potential's alone, so its values could have come first"], "bonding": "shortest distance across 2.02 Å (Cr–N, the film's atom first); contacts within 1.17 times their covalent radii and 0.7 Å of both atoms' shortest: Cr–N 12.8 per nm² at 2.02–2.44 Å, Cr–In 12.8 per nm² at 2.48–2.77 Å, Cr–Ga 1.8 per nm² at 2.75 Å", "structure": {"cell_A": [[0.0, 5.45, 0.0], [-10.023, 0.0, 0.0], [0.0, 0.0, 48.0]], "symbols": "In N Ga N N Ga N In In N Ga N N Ga N In In N Ga N N Ga N In In N Ga N N Ga N In In N Ga N N Ga N In In N Ga N N Ga N In In N Ga N N Ga N In In N Ga N N Ga N In In N Ga N N Ga N In In N Ga N N Ga N In In N Ga N N Ga N In In N Ga N N Ga N In Al Cr C Cr Al Cr C Cr Al Cr C Cr Al Cr C Cr Al Cr C Cr Al Cr C Cr Al Cr C Cr Al Cr C Cr Al Cr C Cr Al Cr C Cr Al Cr C Cr Al Cr C Cr Al Cr C Cr Al Cr C Cr Al Cr C Cr Al Cr C Cr", "substrate_atoms": 96, "positions_from_the_learned_potential_A": [[-6.68, 5.25, 7.19], [-6.68, 3.22, 6.96], [-5.01, 2.71, 7.8], [-5.01, 0.78, 8.0], [-5.01, 3.5, 9.66], [-5.01, 5.43, 9.83], [-6.68, 0.57, 10.68], [-6.68, 2.74, 10.72], [-6.68, 5.45, 12.76], [-6.68, 3.28, 12.83], [-5.01, 2.72, 13.74], [-5.01, 0.77, 13.83], [-5.01, 3.5, 15.51], [-5.01, 5.44, 15.61], [-6.68, 0.55, 16.52], [-6.68, 2.72, 16.59], [-6.68, 5.45, 18.61], [-6.68, 3.28, 18.68], [-5.01, 2.72, 19.58], [-5.01, 0.77, 19.68], [-5.01, 3.5, 21.36], [-5.01, 5.44, 21.46], [-6.68, 0.55, 22.37], [-6.68, 2.72, 22.43], [-6.66, 0.02, 24.48], [-6.67, 3.3, 24.48], [-5.01, 2.76, 25.36], [-5.01, 0.84, 25.68], [-5.0, 3.65, 27.05], [-4.98, 0.08, 27.45], [-6.82, 0.34, 28.76], [-6.65, 3.02, 28.24], [-3.34, 5.25, 7.19], [-3.34, 3.22, 6.96], [-1.67, 2.71, 7.8], [-1.67, 0.78, 8.0], [-1.67, 3.5, 9.66], [-1.67, 5.43, 9.83], [-3.34, 0.57, 10.68], [-3.34, 2.74, 10.72], [-3.34, 5.45, 12.76], [-3.34, 3.28, 12.83], [-1.67, 2.72, 13.74], [-1.67, 0.77, 13.83], [-1.67, 3.5, 15.51], [-1.67, 5.44, 15.61], [-3.34, 0.55, 16.52], [-3.34, 2.72, 16.59], [-3.34, 5.45, 18.61], [-3.34, 3.28, 18.68], [-1.67, 2.72, 19.58], [-1.67, 0.77, 19.68], [-1.67, 3.5, 21.36], [-1.67, 5.44, 21.46], [-3.34, 0.55, 22.37], [-3.34, 2.72, 22.43], [-3.36, 0.02, 24.47], [-3.35, 3.3, 24.49], [-1.68, 2.72, 25.34], [-1.7, 0.79, 25.58], [-1.68, 3.54, 27.06], [-1.65, 5.45, 27.36], [-3.25, 0.35, 28.71], [-3.36, 2.98, 28.23], [-0.0, 5.25, 7.19], [-10.02, 3.22, 6.96], [-8.35, 2.71, 7.8], [-8.35, 0.78, 8.0], [-8.35, 3.5, 9.66], [-8.35, 5.43, 9.83], [-10.02, 0.57, 10.68], [-10.02, 2.74, 10.72], [0.0, 5.45, 12.76], [0.0, 3.28, 12.83], [-8.35, 2.72, 13.74], [-8.35, 0.77, 13.83], [-8.35, 3.5, 15.51], [-8.35, 5.44, 15.61], [0.0, 0.55, 16.52], [0.0, 2.72, 16.59], [0.0, 5.45, 18.61], [0.0, 3.28, 18.68], [-8.35, 2.72, 19.58], [-8.35, 0.77, 19.68], [-8.35, 3.5, 21.36], [-8.35, 5.44, 21.46], [0.0, 0.55, 22.37], [0.0, 2.72, 22.43], [-0.0, 0.01, 24.47], [-10.02, 3.28, 24.49], [-8.34, 2.73, 25.34], [-8.33, 0.8, 25.59], [-8.33, 3.55, 27.05], [-8.38, 0.01, 27.36], [-0.01, 0.52, 28.26], [-10.01, 2.77, 28.14], [-9.23, 4.48, 41.04], [-0.05, 0.39, 38.86], [-0.9, 4.48, 37.8], [-9.27, 4.48, 36.71], [-0.09, 0.4, 34.61], [-9.25, 4.5, 32.48], [-0.96, 4.54, 31.35], [-0.07, 0.41, 30.19], [-6.72, 3.12, 41.04], [-7.57, 4.48, 38.86], [-8.42, 3.12, 37.8], [-6.76, 3.12, 36.71], [-7.61, 4.48, 34.6], [-6.77, 3.12, 32.49], [-8.34, 3.12, 31.36], [-7.44, 4.61, 30.34], [-9.23, 1.76, 41.04], [-0.05, 3.12, 38.86], [-0.9, 1.76, 37.8], [-9.27, 1.76, 36.71], [-0.09, 3.12, 34.6], [-9.24, 1.75, 32.47], [-0.94, 1.74, 31.36], [-0.02, 3.15, 30.6], [-6.72, 0.4, 41.04], [-7.57, 1.76, 38.86], [-8.42, 0.39, 37.8], [-6.76, 0.39, 36.71], [-7.62, 1.76, 34.6], [-6.76, 0.39, 32.52], [-8.45, 0.4, 31.4], [-7.44, 1.63, 30.33], [-4.21, 4.48, 41.04], [-5.06, 0.39, 38.86], [-5.91, 4.48, 37.8], [-4.25, 4.48, 36.71], [-5.12, 0.39, 34.62], [-4.27, 4.47, 32.55], [-5.87, 4.5, 31.42], [-5.08, 0.38, 30.18], [-1.71, 3.12, 41.04], [-2.56, 4.48, 38.86], [-3.4, 3.12, 37.8], [-1.75, 3.12, 36.71], [-2.6, 4.48, 34.62], [-1.76, 3.13, 32.48], [-3.38, 3.11, 31.46], [-2.7, 4.61, 30.36], [-4.21, 1.76, 41.04], [-5.06, 3.12, 38.86], [-5.91, 1.76, 37.8], [-4.25, 1.76, 36.71], [-5.11, 3.12, 34.62], [-4.27, 1.76, 32.55], [-5.88, 1.73, 31.43], [-5.01, 3.11, 30.44], [-1.71, 0.4, 41.04], [-2.56, 1.76, 38.86], [-3.4, 0.39, 37.8], [-1.75, 0.39, 36.71], [-2.6, 1.76, 34.62], [-1.73, 0.4, 32.51], [-3.46, 0.39, 31.55], [-2.68, 1.63, 30.36]], "relaxed_positions_A": [[-6.68, 5.25, 7.19], [-6.68, 3.22, 6.96], [-5.01, 2.71, 7.8], [-5.01, 0.78, 8.0], [-5.01, 3.5, 9.66], [-5.01, 5.43, 9.83], [-6.68, 0.57, 10.68], [-6.68, 2.74, 10.72], [-6.68, 5.45, 12.76], [-6.68, 3.28, 12.83], [-5.01, 2.72, 13.74], [-5.01, 0.77, 13.83], [-5.01, 3.5, 15.51], [-5.01, 5.44, 15.61], [-6.68, 0.55, 16.52], [-6.68, 2.72, 16.59], [-6.68, 5.45, 18.61], [-6.68, 3.28, 18.68], [-5.01, 2.72, 19.58], [-5.01, 0.77, 19.68], [-5.01, 3.5, 21.36], [-5.01, 5.44, 21.46], [-6.68, 0.55, 22.37], [-6.68, 2.72, 22.43], [-6.66, 0.03, 24.5], [-6.67, 3.31, 24.48], [-5.02, 2.78, 25.39], [-5.01, 0.86, 25.7], [-5.02, 3.66, 27.08], [-5.0, 0.09, 27.5], [-6.86, 0.36, 28.78], [-6.67, 3.0, 28.26], [-3.34, 5.25, 7.19], [-3.34, 3.22, 6.96], [-1.67, 2.71, 7.8], [-1.67, 0.78, 8.0], [-1.67, 3.5, 9.66], [-1.67, 5.43, 9.83], [-3.34, 0.57, 10.68], [-3.34, 2.74, 10.72], [-3.34, 5.45, 12.76], [-3.34, 3.28, 12.83], [-1.67, 2.72, 13.74], [-1.67, 0.77, 13.83], [-1.67, 3.5, 15.51], [-1.67, 5.44, 15.61], [-3.34, 0.55, 16.52], [-3.34, 2.72, 16.59], [-3.34, 5.45, 18.61], [-3.34, 3.28, 18.68], [-1.67, 2.72, 19.58], [-1.67, 0.77, 19.68], [-1.67, 3.5, 21.36], [-1.67, 5.44, 21.46], [-3.34, 0.55, 22.37], [-3.34, 2.72, 22.43], [-3.37, 0.02, 24.5], [-3.36, 3.3, 24.48], [-1.69, 2.73, 25.36], [-1.7, 0.8, 25.58], [-1.71, 3.54, 27.06], [-1.62, 5.44, 27.37], [-3.18, 0.36, 28.77], [-3.37, 2.98, 28.25], [-0.0, 5.25, 7.19], [-10.02, 3.22, 6.96], [-8.35, 2.71, 7.8], [-8.35, 0.78, 8.0], [-8.35, 3.5, 9.66], [-8.35, 5.43, 9.83], [-10.02, 0.57, 10.68], [-10.02, 2.74, 10.72], [0.0, 5.45, 12.76], [0.0, 3.28, 12.83], [-8.35, 2.72, 13.74], [-8.35, 0.77, 13.83], [-8.35, 3.5, 15.51], [-8.35, 5.44, 15.61], [0.0, 0.55, 16.52], [0.0, 2.72, 16.59], [0.0, 5.45, 18.61], [0.0, 3.28, 18.68], [-8.35, 2.72, 19.58], [-8.35, 0.77, 19.68], [-8.35, 3.5, 21.36], [-8.35, 5.44, 21.46], [0.0, 0.55, 22.37], [0.0, 2.72, 22.43], [-0.0, 0.01, 24.49], [-10.03, 3.29, 24.49], [-8.34, 2.74, 25.35], [-8.33, 0.8, 25.58], [-8.32, 3.55, 27.05], [-8.4, -0.0, 27.38], [-0.0, 0.52, 28.27], [-10.02, 2.75, 28.12], [-9.2, 4.48, 41.01], [-0.03, 0.39, 38.84], [-0.88, 4.48, 37.77], [-9.24, 4.48, 36.69], [-0.08, 0.39, 34.6], [-9.22, 4.47, 32.5], [-0.92, 4.53, 31.39], [-0.05, 0.41, 30.28], [-6.7, 3.12, 41.01], [-7.54, 4.48, 38.84], [-8.39, 3.12, 37.77], [-6.74, 3.12, 36.69], [-7.62, 4.47, 34.6], [-6.75, 3.11, 32.5], [-8.34, 3.11, 31.35], [-7.46, 4.6, 30.36], [-9.2, 1.76, 41.01], [-0.03, 3.12, 38.84], [-0.88, 1.75, 37.77], [-9.24, 1.75, 36.69], [-0.09, 3.12, 34.6], [-9.21, 1.76, 32.49], [-0.91, 1.73, 31.4], [-0.04, 3.13, 30.57], [-6.7, 0.39, 41.01], [-7.54, 1.75, 38.84], [-8.39, 0.39, 37.77], [-6.74, 0.39, 36.69], [-7.62, 1.76, 34.6], [-6.73, 0.39, 32.55], [-8.43, 0.39, 31.43], [-7.46, 1.62, 30.36], [-4.19, 4.48, 41.01], [-5.04, 0.39, 38.84], [-5.89, 4.48, 37.77], [-4.23, 4.48, 36.69], [-5.1, 0.39, 34.61], [-4.25, 4.45, 32.55], [-5.88, 4.49, 31.44], [-5.13, 0.38, 30.23], [-1.69, 3.12, 41.01], [-2.53, 4.48, 38.84], [-3.38, 3.12, 37.77], [-1.73, 3.12, 36.69], [-2.59, 4.48, 34.61], [-1.74, 3.12, 32.49], [-3.37, 3.11, 31.44], [-2.65, 4.61, 30.37], [-4.19, 1.76, 41.01], [-5.04, 3.12, 38.84], [-5.89, 1.75, 37.77], [-4.23, 1.75, 36.69], [-5.12, 3.11, 34.62], [-4.24, 1.77, 32.54], [-5.88, 1.73, 31.45], [-5.0, 3.1, 30.47], [-1.69, 0.39, 41.01], [-2.53, 1.75, 38.84], [-3.38, 0.39, 37.77], [-1.73, 0.39, 36.69], [-2.59, 1.76, 34.61], [-1.72, 0.39, 32.51], [-3.44, 0.38, 31.54], [-2.63, 1.63, 30.38]], "largest_force_eV_per_A": 0.01}, "notes_on_the_results": {"warnings": ["The Fermi level has reached r²SCAN's own conduction band, whose carriers hold it back, so the barriers are less sure. The edges are read just behind the relaxed atoms.", "A negative barrier's size isn't reliable, since the edges were corrected after the charge had settled, and the k-mesh misses the band's extremum. It means that there is little or no barrier, and that the other is about the gap."]}, "run_times": ["structure search with the learned potential PET-MAD and D3 (160 atoms): 280 s on 16 vCPUs (AMD EPYC).", "r²SCAN+rVV10 potentials and edges of a bulk crystal in our DFT code (8 atoms): 4 s on 16 vCPUs (AMD EPYC).", "HSE06 band edges of a bulk crystal in our DFT code (8 atoms): 22 s on 16 vCPUs (AMD EPYC).", "r²SCAN+rVV10 relaxation of a slab in our DFT code, 7 runs (64 to 160 atoms): 69 to 751 s each on 16 vCPUs (AMD EPYC, Intel Xeon).", "r²SCAN+rVV10 single point of a slab in our DFT code, 7 runs (64 to 160 atoms): 64 to 451 s each on 16 vCPUs (AMD EPYC, Intel Xeon)."]}